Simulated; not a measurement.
{"property": "nucleation of a metal on a surface: a small cluster, flat against heaped", "metal": "Al", "atoms": 4, "substrate": "bare β-Mo₂N(001)", "series": ["Al clusters on bare β-Mo₂N(001), by the number of atoms", "Clusters of 4 atoms on bare β-Mo₂N(001), by the metal", "Clusters of 4 Al atoms, by the substrate"], "slab": "The slab was cut from the bulk crystal, with 4 atomic layers. The lowest 2 are held at the bulk's places. Its cell has 96 atoms. In r²SCAN+rVV10 this slab is slightly lower with weak magnetic moments, which may be an artefact of the functional.", "method": "Plane-wave PAW DFT, with a dipole correction, a 3×3 k-mesh and 0.15 eV of Gaussian smearing, from which the energies are extrapolated to none. PBEsol (cutoff 510 eV) chose the structures. r²SCAN+rVV10 (510 eV) and RPBE (510 eV) relaxed those again wherever they give a value, with no wider search. All are on r²SCAN+rVV10's lattice. In the DFT code each final energy had a search for lower electronic states with collinear spins, which doesn't try every magnetic order. There is no spin–orbit, zero-point or thermal term, and no vibrations were calculated. The free atom is in each method's lowest state, which needn't be the real atom's.", "search": "The learned potentials PET-MAD-S v1.6.0 and PET-OMat-S v1.0.0 (with D3) and a third one relaxed 466 random, grown and altered starts, and any that split or came within 4.3 Å of its periodic image was dropped. PBEsol at 450 eV on a 2×2 k-mesh shifted off Γ began to relax 12 of their low structures, and went on with 4, of which 2 had the full settings. A potential also chose some of the relaxations' steps, but every structure here ends on DFT's own forces (at most 0.06 eV/Å, or 0.08 in the other relaxed methods).", "definitions": "A cluster is heaped if an atom sits on top of others, or stands over 1.2 Å above one and clearly further from the slab, so an upright one counts. Any other is called flat, and can be tilted, puckered or even three-dimensional. Either may be a saddle. One under which a bond of the slab has parted counts apart, as reacted. Reactions, alloying and defects weren't searched for. But for their difference, the energies are of the lower of flat and heaped, and a positive binding is a gain.", "known_errors": "This method missed our own marks against measurements. In r²SCAN+rVV10, dimers' binding on metals had a median error of 47% (0.09 eV; always guessing the measured median gives 34%), too strong in 6 of 14, with the right sign in 10 of 11 changes over 0.1 eV. Lone atoms' binding, nearly all on metals, had a median error of 26% (0.53 eV; always guessing the measured median gives 15%), too strong in 21 of 26, with the right sign in 48 of 62 changes over 0.1 eV. Whether the flat cluster of six is the lower gave the observed wetting in 50 of 59 pairs, and wrongly said 'wets' in 9 and 'does not wet' in 0, while guessing that metals alone are wetted gets 50. No nitride, silica or passivated face was among these. A search of twice the effort from another seed, on 25 random pairs of this sort, ended over 0.1 eV lower for 8 of 129 structures and as much higher for 1 (by at most 1.2 eV, or 11% of that one's binding against free atoms). It found 6 forms that the first hadn't, and missed 3. With a denser mesh (and a metal one layer thicker) or a wider sheet, the binding per atom of 12 clusters of four against free atoms moved by at most 0.09 eV (2%). Heaped less flat moved by at most 0.11 eV (10% of its mean size), but for one case whose new search missed the lowest heap, by 2.0 eV.", "doubts": ["Some of these results are doubtful; see the notes after them."], "energies_eV": {"heaped less flat, for the whole cluster (positive if flat is lower)": {"PBEsol": 1.37, "r²SCAN+rVV10": 1.36, "RPBE": 0.84}, "binding per atom, against lone adatoms": {"PBEsol": 0.17, "r²SCAN+rVV10": 0.22, "RPBE": 0.21}, "binding of the last atom, against a lone adatom": {"PBEsol": 0.25, "r²SCAN+rVV10": 0.25, "RPBE": 0.27}, "energy per atom over the bulk metal": {"PBEsol": -0.52, "r²SCAN+rVV10": -0.55, "RPBE": -0.27}, "binding per atom, against free atoms": {"PBEsol": 4.33, "r²SCAN+rVV10": 4.29, "RPBE": 3.43}, "binding against two clusters, of 2 and 2 atoms": {"PBEsol": 0.72, "r²SCAN+rVV10": 0.6, "RPBE": 0.62}}, "agreement_on_the_sign": {"heaped less flat, for the whole cluster (positive if flat is lower)": "all 3 methods agree", "binding per atom, against lone adatoms": "all 3 methods agree"}, "structures_in_PBEsol": {"surface_cell_ang": [[12.01, 0.0], [0.0, 12.01]], "flat": {"shape": "planar", "raised_atoms": 0, "distances_between_neighbours_ang": [2.9, 2.92, 2.95], "each_atom's_nearest_in_the_slab_ang": ["Mo 2.61, Mo 2.63, Mo 2.64, Mo 2.72", "N 1.93", "Mo 2.62, Mo 2.63, Mo 2.65, Mo 2.71", "Mo 2.61, Mo 2.65, Mo 2.65, Mo 2.71"], "heights_over_the_clean_slab's_highest_atom_but_H_ang": [1.32, 1.53, 1.31, 1.33], "largest_move_of_a_slab_atom_but_H_ang": 0.4, "bader_charge_e": 2.44, "atoms'_Hirshfeld_moments_muB": [0.0, 0.0, 0.0, 0.0], "moment_of_the_cell_muB": 0.0, "work_function_eV": 4.07, "binding_within_the_cluster_lifted_off_and_frozen_eV": 5.28, "binding_of_that_frozen_cluster_to_the_slab_eV": 12.05, "distance_to_its_periodic_image_ang": 6.2, "atoms_from_its_middle_ang": ["Al 0.04 -2.19 -0.05", "Al -0.01 0.75 0.16", "Al 2.89 0.69 -0.06", "Al -2.92 0.75 -0.04"], "nearest_slab_atoms_ang": ["N 0.00 0.76 -1.77", "Mo -1.65 -0.92 -1.60", "Mo 1.59 2.37 -1.61", "Mo 1.49 -0.78 -1.73", "Mo 1.46 -3.76 -1.63", "Mo -1.51 2.23 -1.73", "Mo -4.44 2.24 -1.63", "Mo 4.46 -0.76 -1.64", "Mo 4.48 2.20 -1.67", "Mo -4.50 -0.72 -1.68", "Mo -1.46 -3.78 -1.68", "N -3.03 3.82 -1.41", "N 3.08 -2.37 -1.49", "Mo 3.05 0.80 -3.44", "Mo -3.04 0.70 -3.43", "Mo -0.05 -2.32 -3.45"]}, "heaped": {"shape": "three-dimensional", "raised_atoms": 1, "distances_between_neighbours_ang": [2.57, 2.57, 2.73, 2.94, 2.95], "each_atom's_nearest_in_the_slab_ang": ["Mo 2.69, Mo 2.70, Mo 2.71, Mo 2.79", "Mo 2.69, Mo 2.70, Mo 2.71, Mo 2.79", "Mo 3.21", "N 1.96"], "heights_over_the_clean_slab's_highest_atom_but_H_ang": [1.45, 1.45, 2.95, 1.61], "largest_move_of_a_slab_atom_but_H_ang": 0.35, "bader_charge_e": 1.53, "atoms'_Hirshfeld_moments_muB": [0.0, 0.0, 0.0, 0.0], "moment_of_the_cell_muB": 0.0, "work_function_eV": 4.29, "binding_within_the_cluster_lifted_off_and_frozen_eV": 6.46, "binding_of_that_frozen_cluster_to_the_slab_eV": 9.51, "distance_to_its_periodic_image_ang": 9.1, "atoms_from_its_middle_ang": ["Al -1.78 1.15 -0.41", "Al 1.15 -1.78 -0.41", "Al -0.53 -0.53 1.08", "Al 1.16 1.16 -0.26"], "nearest_slab_atoms_ang": ["N 1.15 1.15 -2.21", "Mo -0.46 -0.46 -2.12", "Mo -3.32 2.59 -2.11", "Mo 2.59 -3.32 -2.11", "Mo 2.63 -0.40 -2.21", "Mo -0.40 2.63 -2.21", "Mo -3.36 -0.33 -2.18", "Mo -0.33 -3.36 -2.18", "Mo 2.70 2.70 -2.11"]}}, "lone_adatom": {"binding_against_the_free_atom_eV": {"PBEsol": 4.16, "r²SCAN+rVV10": 4.07, "RPBE": 3.22}, "in_PBEsol": {"each_atom's_nearest_in_the_slab_ang": ["Mo 2.63, Mo 2.63, Mo 2.64, Mo 2.64"], "heights_over_the_clean_slab's_highest_atom_but_H_ang": [1.29], "largest_move_of_a_slab_atom_but_H_ang": 0.09, "bader_charge_e": 0.63, "atoms'_Hirshfeld_moments_muB": [0.0], "moment_of_the_cell_muB": 0.0, "work_function_eV": 4.05}}, "free_atom's_unpaired_electrons": {"PBEsol": 1.0, "r²SCAN+rVV10": 1.0, "RPBE": 1.0}, "bulk_metal_cohesive_energy_eV": {"PBEsol": 3.81, "r²SCAN+rVV10": 3.74, "RPBE": 3.16}, "clean_slab_in_PBEsol": {"work_function_eV": 3.91}, "other_runs": "Those of the lone adatom, the clean slab and the other references are in this pair's record of two atoms, and each smaller cluster's in its own.", "notes_on_the_results": {"doubts": ["The clean slab is magnetic in r²SCAN+rVV10, which may be an artefact, and the energies there include whatever of that magnetism the metal quenches."]}, "run_times": ["relaxations with a learned potential, and not DFT, 4 runs (100 atoms): 1 to 14 s each on one shared H100.", "search for a cluster's structures on the learned potential PET-MAD-S v1.6.0 (100 atoms): 893 s on 8 vCPUs (AMD EPYC).", "search for a cluster's structures on the learned potential PET-OMat-S v1.0.0 (100 atoms): 380 s on 8 vCPUs (AMD EPYC).", "PBEsol points of a first look at a cluster, in the DFT code, 5 runs (100 atoms): 68 to 345 s each on 8 vCPUs (AMD EPYC, Intel Xeon).", "PBEsol points of a first look at a cluster (first steps chosen on PET-MAD-S v1.6.0, corrected to them), in the DFT code, 3 runs (100 atoms): 100 to 107 s each on 8 vCPUs (AMD EPYC).", "PBEsol points of a first look at a cluster (first steps chosen on PET-OMat-S v1.0.0, corrected to them), in the DFT code, 4 runs (100 atoms): 96 to 172 s each on 8 vCPUs (AMD EPYC, AMD EPYC 9755, Intel Xeon).", "PBEsol points that relax a cluster (first steps chosen on PET-OMat-S v1.0.0, corrected to them), in the DFT code (100 atoms): 69 s on 8 vCPUs (AMD EPYC).", "PBEsol points that relax a cluster (first steps chosen on PET-MAD-S v1.6.0, corrected to them), in the DFT code, 2 runs (100 atoms): 146 to 160 s each on 8 vCPUs (AMD EPYC).", "PBEsol points that relax a cluster, in the DFT code (100 atoms): 63 s on 8 vCPUs (AMD EPYC 9755).", "PBEsol points that relax a cluster, with the search for lower states (first steps chosen on PET-OMat-S v1.0.0, corrected to them), in the DFT code (100 atoms): 401 s on 32 vCPUs (AMD EPYC).", "PBEsol points that relax a cluster, with the search for lower states, in the DFT code (100 atoms): 967 s on 32 vCPUs (Intel Xeon).", "r²SCAN+rVV10 points that relax a cluster, with the search for lower states (first steps chosen on PET-OMat-S v1.0.0, corrected to them), in the DFT code (100 atoms): 1,825 s on 32 vCPUs (AMD EPYC 9755).", "RPBE points that relax a cluster, with the search for lower states (first steps chosen on PET-OMat-S v1.0.0, corrected to them), in the DFT code (100 atoms): 1,114 s on 32 vCPUs (Intel Xeon).", "PBEsol single points of a cluster lifted off its slab, with the search for lower states, in the DFT code, 2 runs (4 atoms): 48 to 50 s each on 8 vCPUs (AMD EPYC 9755).", "r²SCAN+rVV10 points that relax a cluster, with the search for lower states, in the DFT code (100 atoms): 2,158 s on 32 vCPUs (Intel Xeon).", "RPBE points that relax a cluster, with the search for lower states, in the DFT code (100 atoms): 534 s on 32 vCPUs (AMD EPYC)."]}